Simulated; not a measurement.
{"reaction": "B(CH3)3 + CH3 → B(CH2)(CH3)2 + CH4", "what": "Abstraction in the gas: CH3 takes H from C.", "about": "One reaction of two uncharged molecules in the gas. The first is a precursor for atomic layer or chemical vapour deposition, a fragment of one or the product of its earlier exchanges, and the other a co-reactant, etchant, by-product or radical that it may meet. Such reactions run where doses overlap, and are only analogues of those on a surface. The reaction was listed by rule, so the same pair may react faster in another way, and its molecules may never have been made. Each is taken as a monomer, though some, such as BH3 and many of Al's, dimerise. Formulas show which atoms are joined, and no multiple bonds.", "method": {"program": "PySCF 2.15.1, in Gaussian basis sets with density fitting. Elements beyond Kr have scalar-relativistic core potentials, and lighter ones no relativity.", "search": "The learned potential OrbMol-v2 searched each molecule's shapes, conformers and spins. It sought the path from random guesses with the bonds half made, and by drawing the free molecules together, and followed each saddle down on both sides. Isomers of one complex are taken to interconvert freely.", "structures": "The lowest few forms of each molecule and the lowest path's saddles were relaxed in ωB97X-D3(BJ), in def2-TZVP with def2-SVP on C and H. So were that path's intermediates, and the reactants' complex and the deepest one where the potential binds them by over 34 kJ/mol, in one whole spin. That functional also gave the harmonic vibrations (by finite differences), the dipoles, the Mayer bond orders and the Hirshfeld charges, whose free atoms are spherical, spin-restricted Hartree–Fock ones.", "energies": "Single points on those structures in def2-TZVPD, with no counterpoise correction. ωB97M-V is the main method, and each molecule has the spin that is lowest in it. Open shells are unrestricted, and so is a singlet saddle, pair's complex or molecule with a partly filled d shell, where ωB97X-D3(BJ) finds that lower. Those states were tested for stability only in that functional, from which the others start. The d⁰ molecules of Cr, Ru and Os were tested too, unless a doubt says otherwise, but are taken as open shells only where all four functionals prefer that by 8 kJ/mol or more, since exact exchange favours it. Other singlet molecules are restricted and untested. r²SCAN has no exact exchange, and usually puts barriers too low. Spin–orbit coupling is left out, but for the levels of free O, OH and halogen atoms, which are from separate first-order PBE0 runs in our DFT code.", "CCSD(T)": "On restricted Hartree–Fock orbitals with a frozen core, in def2-TZVPP, plus MP2's change on going to def2-QZVPP. It isn't extrapolated to a complete basis. Transition metals' outer s and p shells, and the d shells of Ga to Br and In to I, are correlated in these valence bases with no counterpoise correction, which overbinds their saddles and complexes (by up to 26 kJ/mol, or 39%, in a few tests in MP2).", "thermal_terms": "Ideal gases at 1 bar, of rigid rotors with unscaled harmonic vibrations, each in one conformer. The entropy of modes under about 100 cm⁻¹ is damped by Grimme's formula. All the methods share these terms.", "rates": "Transition-state theory from the free reactants over each saddle, with Eckart's tunnelling. That is in series with their meeting, as hard spheres 5 Å across, and with the products' parting, by detailed balance with such a meeting (or for a single product, with its falling apart at kT/h). They're forward rates, in the limit of high pressure, with any complex in a steady state. An error of 10 kJ/mol changes one eightfold at 300 °C. The shared entropies' error can be tenfold too, and isn't in the spread."}, "known_errors": ["Against measurements on small molecules, ωB97M-V missed three of our five marks. Its reaction enthalpies are off by 7 kJ/mol on average (8%) in 27 cases with no transition metal, which passed, and by 20 (24%) in 14 with one, which missed. Its 16 rates of abstraction are off threefold on average, which passed. Its 12 other rates are off twentyfold, and their changes between like cases by 106%, which missed. The worst are its only two of transition metals: Ti(NMe2)4 with NH3 is ten million times too slow, for no known reason, and Fe(CO)4 with H2, which changes spin, 20,000 times too fast. Its 20 activation energies are off by 7 kJ/mol (42%), which missed. In that order CCSD(T), which lacks that Ti case, is off by 6%, 16%, elevenfold, eightfold and 21%. Four more cases have no calculated rate. Nearly all the rates are of silanes and germanes, and none is of Mo, W, Ru, Rh or Ir, nor of an exchange between centres, a silylation, an addition to an oxo or a transfer of O.", "In 47 random cases with a rate, most of them small, a separate search from other random starts gave one over ten times higher in 1 (2%), by 300,000 times, and over ten times lower in 2.", "DFT refines only the potential's lowest saddle for a stage, unless that fails. "], "molecules": {"B(CH3)3": {"spin": "singlet", "reacting_bonds": ["C–H 1.11 Å, order 0.91"], "charges_e": ["C -0.22"], "dipole_D": 0.02, "symmetry_number": 6}, "CH3": {"spin": "doublet", "dipole_D": 0.0, "symmetry_number": 6}, "B(CH2)(CH3)2": {"spin": "doublet", "dipole_D": 0.38, "symmetry_number": 2}, "CH4": {"spin": "singlet", "reacting_bonds": ["C–H 1.10 Å, order 1.00"], "dipole_D": 0.0, "symmetry_number": 12}}, "reaction_enthalpy_at_298_K_kJ_mol": {"ωB97M-V": -38.0, "PW6B95-D3(BJ)": -40.6, "PBE0-D3(BJ)": -36.7, "r²SCAN-D4": -33.8, "CCSD(T)": -35.9, "range": "6.8 kJ/mol, 18% of their mean size", "signs": "agree"}, "of_which_zero_point_kJ_mol": 7.6, "reaction_entropy_at_298_K_J_mol_K": -1.2, "ωB97M-V_reaction_free_energy_at_1_bar_kJ_mol": {"100 °C": -37.9, "200 °C": -38.2, "300 °C": -38.5, "400 °C": -38.7}, "paths": [{"whole_spin": "doublet", "tries": 276, "path": "The lowest found. A lower one may exist.", "stages": [{"saddle_between": "the reactants' complex and the products' complex, by descents on the potential, whose saddle is like this one", "imaginary_mode_cm-1": "1512i", "enthalpy_over_the_free_reactants_at_298_K_kJ_mol": {"ωB97M-V": 38.8, "PW6B95-D3(BJ)": 28.0, "PBE0-D3(BJ)": 23.4, "r²SCAN-D4": 23.8, "CCSD(T)": 40.5, "range": "17.1 kJ/mol, 55% of their mean size", "signs": "agree"}, "of_which_zero_point_kJ_mol": -0.4, "entropy_at_298_K_J_mol_K": -127.9, "parting": ["C–H 1.28 Å, order 0.56"], "forming": ["C–H 1.44 Å, order 0.44"], "charge_on_the_first_reactants_atoms_e": -0.02, "spin_on_them": 0.43, "structure_Å": "C 0.00 0.00 0.00; H 0.48 0.86 0.50; H 0.52 -0.92 0.29; H -1.02 -0.06 0.43; B -0.16 0.20 -1.56; C -0.49 1.64 -2.12; H 0.48 2.14 -2.30; H -1.04 2.28 -1.41; H -1.02 1.63 -3.09; C -0.09 -1.01 -2.52; H 0.02 -0.83 -3.60; H -1.31 -1.41 -2.45; H 0.46 -1.91 -2.20; C -2.64 -1.94 -2.43; H -2.61 -2.79 -3.12; H -3.25 -1.10 -2.77; H -2.79 -2.21 -1.38"}]}], "rates": {"°C": [100, 200, 300, 400], "log10_rate_constant_cm3_per_molecule_and_s": {"ωB97M-V": [-17.9, -16.9, -16.1, -15.6], "PW6B95-D3(BJ)": [-16.4, -15.7, -15.2, -14.8], "PBE0-D3(BJ)": [-15.8, -15.2, -14.8, -14.4], "r²SCAN-D4": [-15.8, -15.2, -14.8, -14.4], "CCSD(T)": [-18.1, -17.1, -16.3, -15.7], "range": [2.3, 1.9, 1.5, 1.3]}, "ωB97M-V_log10_chance_per_collision": [-8.7, -7.7, -7.0, -6.5], "ωB97M-V_limited_at_300_°C_by": "a saddle", "ωB97M-V_tunnelling_factor_at_the_highest_saddle": [5.3, 2.7, 1.9, 1.6]}, "run_times": ["search over shapes, conformers and spins, with the learned potential OrbMol-v2, 4 runs (4 to 13 atoms): 9 to 24 s each on 4 vCPUs (AMD EPYC, Intel Xeon).", "ωB97X-D3(BJ) relaxations and vibrations, and single points in four functionals, in PySCF, 4 runs (4 to 13 atoms): 15 to 278 s each on 4 vCPUs (AMD EPYC, Intel Xeon).", "search for a reaction's path, with the learned potential OrbMol-v2, 2 runs (17 atoms): 376 to 390 s each on 16 vCPUs (AMD EPYC, Intel Xeon).", "ωB97X-D3(BJ) saddle search and vibrations, and single points in four functionals, in PySCF (17 atoms): 799 s on 4 vCPUs (AMD EPYC).", "CCSD(T) in a triple-zeta basis, and MP2 in that and a quadruple-zeta one, in PySCF (17 atoms): 5,036 s on 16 vCPUs (Intel Xeon).", "CCSD(T) in a triple-zeta basis, and MP2 in that and a quadruple-zeta one, in PySCF, 2 runs (12 to 13 atoms): 343 to 561 s each on 8 vCPUs (AMD EPYC).", "CCSD(T) in a triple-zeta basis, and MP2 in that and a quadruple-zeta one, in PySCF, 2 runs (4 to 5 atoms): 7 to 11 s each on 4 vCPUs (AMD EPYC)."]}